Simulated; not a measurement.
{"formula": "CrV3S6", "space_group": "P6_322", "property": "magnetic ground state among collinear orders", "method": {"name": "r²SCAN", "program": "dft", "known_error": "On metals of V to Ni other than oxides and halides in our tests, it told rightly whether a magnet has a net moment or is an antiferromagnet in 82 of 96, made strong magnets' net moments 14% too large on average, and gave moments to 13 of 22 that have no magnetic order. Its competing phases and elements may have used any of our builds. Put on one zero, their energies agreed within 0.13 meV per atom in nine of ten, but about one magnetic run in fifty ended in another state."}, "notes": ["The moments are spins alone, and a site's is that within a sphere whose radius is about 0.4 of its atom's shortest bond.", "A label such as V1 counts that element's sites, in the structure's order.", "The polarisation is averaged over about 0.1 eV.", "Moments that are too large can reverse the polarisation's sign, as they do in iron.", "In our tests r²SCAN made most magnetic metals' net moments too large, a few by over half. A weak moment can be several times too large, and even a large one may not be real."], "caution": "Some of these results are doubtful; see the notes after them.", "structure": {"cell": {"a": 5.613, "c": 11.938}, "sites": [["Cr", "2c", "1/3", "2/3", 0.25], ["V", "2a", 0, 0, 0], ["V", "4f", "1/3", "2/3", 0.5024], ["S", "12i", 0.004, 0.3372, 0.1228]], "relaxed_in": "r²SCAN", "starting_structure": "a guess, made by putting other elements into another crystal's structure, and relaxing or resizing it with learned potentials"}, "values": {"magnetic_order": "ferrimagnetic", "kind_of_order_is_decided_in_this_method": true, "net_moment_μB_per_formula_unit": 2.98, "magnetisation_T": 0.21, "site_moments_μB": {"Cr": 2.77, "V1": 1.28, "V2": -0.73}, "list_of_orders": [{"order": "parallel spins on Cr and V1 with V2 opposed", "energy_meV_per_magnetic_atom": 0}, {"order": "spins opposed in half of the Cr–V1 pairs at 4.41 Å, none of the Cr–Cr pairs at 5.61 Å and none of the V1–V1 pairs at 5.97 Å", "energy_meV_per_magnetic_atom": 15.1}, {"order": "spins opposed in half of the Cr–V1 pairs at 4.41 Å, none of the Cr–Cr pairs at 5.61 Å and all of the V1–V1 pairs at 5.97 Å", "energy_meV_per_magnetic_atom": 15.5}, {"order": "spins opposed in all of the Cr–V1 pairs at 4.41 Å, none of the Cr–Cr pairs at 5.61 Å and none of the V1–V1 pairs at 5.97 Å", "energy_meV_per_magnetic_atom": 30}]}, "ground_state": {"method": "r²SCAN", "program": "dft", "energy_above_hull_meV_per_atom": 58}, "notes_on_the_results": {"notes": ["By their coarse meshes of k-points, the list's energies can be several meV off.", "Spins are opposed in all of the Cr–V2 pairs at 3.01 Å and in all of the V1–V2 pairs at 3.24 Å.", "This is the lowest state found from 13 collinear starts. The list's distances and energies, per Cr or V atom, are from rougher runs with fewer k-points, on the structure relaxed from parallel spins. With the two compared states relaxed and with the full k-points, the best other state whose large spins aren't parallel (spins opposed in half of the Cr–V1 pairs at 4.41 Å, none of Cr–Cr at 5.61 Å and all of V1–V1 at 5.97 Å) lies 12.9 meV per Cr or V atom higher. The list leaves out further states, from +22 up.", "It isn't a half-metal: the minority spin has a gap of 0.16 eV, but the Fermi level lies 0.09 eV above it.", "The ground state's bands, in r²SCAN, touch or overlap only slightly, and that functional can close a real gap."]}}